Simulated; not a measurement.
{"series": "Adsorption of SiMe3Cl on NHx-ended silicon nitride, beyond DFT", "what_changes": "its form and face", "about": "These values are gathered from the members' own records, and the series may have further members that aren't given here. A pair of members is compared in the methods that have both. The methods disagree on it if two put it in opposite orders, each by more than any stated margin, and it's otherwise too close to tell if one is within that margin. Signs are counted likewise. A percentage is null where the mean size is within the margin. Agreement between methods doesn't show that they're right.", "quantities": [{"quantity": "adsorption energy, in eV", "methods_and_checks": ["Plane-wave PAW DFT, with one adsorbate in a periodic slab's cell. A learned potential proposed the poses, r²SCAN+rVV10 relaxed the best, and the other functionals took its lowest structure, which they relaxed again on metals and left as it was elsewhere, so another form may be lower in them. Each value is for the lowest structure found in which the adsorbate stays whole, counted from the clean slab and the free adsorbate, and is negative for binding. A member that reacted in every start, or in effect in its lowest structure, is missing. Reactions weren't searched for and no barrier was calculated, so a member with no remark on a lower product may be only metastable too. Members can also differ in their cell, as each one's coverage shows, and unlike surfaces in their slab's thickness and in how fully they're ended. The methods beyond DFT are single points on r²SCAN+rVV10's structures. The RPA takes the whole slab and PBEsol's orbitals, and rSE adds renormalised single excitations. A CCSD(T)-corrected value is RPA+rSE's on the slab, or failing that r²SCAN+rVV10's, plus CCSD(T)'s difference from it on a capped cluster."], "members": [{"member": "β-Si₃N₄(0001) with 6.0 NH₂ and 6.0 NH per nm²", "note": "0.7 per nm²; no bond to the surface; in r²SCAN+rVV10 its class is unchecked against measurements; in CCSD(T) its class is unchecked against measurements", "CCSD(T)-corrected": -0.38, "RPA+rSE": -0.4, "RPA": -0.31, "r²SCAN+rVV10": -0.44, "rev-vdW-DF2": -0.4, "RPBE-D3": -0.47, "HSE06-D3": -0.52, "ωB97M-V": -0.47}, {"member": "amorphous Si₃N₄ with 4.3 NH₂ and 4.3 NH per nm²", "note": "0.9 per nm²; no bond to the surface; counted from a metastable form of the clean slab; in r²SCAN+rVV10 its class is unchecked against measurements; in CCSD(T) its class is unchecked against measurements", "CCSD(T)-corrected": -0.47, "RPA+rSE": -0.49, "RPA": -0.39, "r²SCAN+rVV10": -0.53, "rev-vdW-DF2": -0.48, "RPBE-D3": -0.57, "HSE06-D3": -0.63, "ωB97M-V": -0.59}], "agreement": {"margin": 0.05, "all methods": {"on_each_member's_sign": {"agree": 2, "disagree": 0}, "on_each_pair's_order": {"agree": 1, "disagree": 0}}, "RPA+rSE against CCSD(T)-corrected": {"on_each_member's_sign": {"agree": 2, "disagree": 0}, "on_each_pair's_order": {"agree": 1, "disagree": 0}, "mean_difference": -0.02, "mean_absolute_difference_as_percent_of_the_mean_size": 4.7, "mean_absolute_difference_in_changes_between_members_as_percent_of_their_mean_size": 0.0}, "RPA against CCSD(T)-corrected": {"on_each_member's_sign": {"agree": 2, "disagree": 0}, "on_each_pair's_order": {"agree": 1, "disagree": 0}, "mean_difference": 0.075, "mean_absolute_difference_as_percent_of_the_mean_size": 17.6, "mean_absolute_difference_in_changes_between_members_as_percent_of_their_mean_size": 11.1}, "r²SCAN+rVV10 against CCSD(T)-corrected": {"on_each_member's_sign": {"agree": 2, "disagree": 0}, "on_each_pair's_order": {"agree": 1, "disagree": 0}, "mean_difference": -0.06, "mean_absolute_difference_as_percent_of_the_mean_size": 14.1, "mean_absolute_difference_in_changes_between_members_as_percent_of_their_mean_size": 0.0}, "rev-vdW-DF2 against CCSD(T)-corrected": {"on_each_member's_sign": {"agree": 2, "disagree": 0}, "on_each_pair's_order": {"agree": 1, "disagree": 0}, "mean_difference": -0.015, "mean_absolute_difference_as_percent_of_the_mean_size": 3.5, "mean_absolute_difference_in_changes_between_members_as_percent_of_their_mean_size": 11.1}, "RPBE-D3 against CCSD(T)-corrected": {"on_each_member's_sign": {"agree": 2, "disagree": 0}, "on_each_pair's_order": {"agree": 1, "disagree": 0}, "mean_difference": -0.095, "mean_absolute_difference_as_percent_of_the_mean_size": 22.4, "mean_absolute_difference_in_changes_between_members_as_percent_of_their_mean_size": 11.1}, "HSE06-D3 against CCSD(T)-corrected": {"on_each_member's_sign": {"agree": 2, "disagree": 0}, "on_each_pair's_order": {"agree": 1, "disagree": 0}, "mean_difference": -0.15, "mean_absolute_difference_as_percent_of_the_mean_size": 35.3, "mean_absolute_difference_in_changes_between_members_as_percent_of_their_mean_size": 22.2}, "ωB97M-V against CCSD(T)-corrected": {"on_each_member's_sign": {"agree": 2, "disagree": 0}, "on_each_pair's_order": {"agree": 1, "disagree": 0}, "mean_difference": -0.105, "mean_absolute_difference_as_percent_of_the_mean_size": 24.7, "mean_absolute_difference_in_changes_between_members_as_percent_of_their_mean_size": 33.3}}}]}